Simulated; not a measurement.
{"formula": "Fr4CdAs2", "space_group": "R-3m", "property": "band gap", "method": {"name": "HSE06, without phonons or spin–orbit coupling, but for the values that name the coupling", "program": "dft", "known_error": "In our tests on 27 semiconductors to which it gave under 1 eV, HSE06 missed the measured gap by 0.2 eV on average."}, "notes": ["The change that spin–orbit coupling makes to the gap is from HSE06 made self-consistent with it.", "Coordinates of k are in the reciprocal axes of the conventional cell.", "The remaining notes are on the crystal's structure and ground state.", "Nearly all the compounds of Fr from which the hull is built are copies of like elements' compounds, so a missing competing phase is likelier than usual."], "structure": {"cell": {"a": 6.359, "c": 29.205}, "sites": [["Fr", "6c", 0, 0, 0.2089], ["Fr", "6c", 0, 0, 0.38], ["Cd", "3a", 0, 0, 0], ["As", "6c", 0, 0, 0.0849]], "relaxed_in": "r²SCAN+rVV10", "starting_structure": "a guess, made by putting other elements into another crystal's structure, with its cell estimated from like compounds, by learned potentials and a fit to DFT's volumes"}, "values": {"band_gap_eV": 0.75, "gap_type": "indirect", "valence_top_at": "zone-boundary point k = (0.5, 0, 0.5)", "conduction_bottom_at": "Γ", "least_direct_gap_eV": 1.12, "least_direct_gap_at": "Γ", "band_gap_with_spin_orbit_eV": 0.75, "least_direct_gap_with_spin_orbit_eV": 0.98}, "ground_state": {"method": "r²SCAN+rVV10", "program": "dft", "energy_above_hull_meV_per_atom": 0, "band_gap_eV": 0.42, "band_gap_with_spin_orbit_eV": 0.43, "magnetic_order": "none"}, "run_times": {"this_property": ["HSE06 single point with band energies (7 atoms, 49 k-points, bands at 2 k-points): 16 s on 32 vCPUs (Intel Xeon).", "HSE06 single point with band energies (7 atoms, 16 k-points, bands at 1 k-point): 6 s on 16 vCPUs (AMD EPYC).", "HSE06+SOC single point with band energies (7 atoms, 16 k-points, bands at 1 k-point): 4.3 min on 32 vCPUs (Intel Xeon).", "Together these used 2.5 vCPU-hours."]}}